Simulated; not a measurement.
{"property": "how strain changes a point defect's energies", "host": "zinc-blende GaAs", "formula": "GaAs", "defect": "O on a site of As paired with Zn on a site of Ga", "symbol": "O_As–Zn_Ga", "method": "Plane-wave PAW DFT, in a supercell of 256 sites with one k-point away from Γ, Gaussian smearing of 0.01 eV and no symmetry, at 0 K and without vibrations, dispersion or spin–orbit coupling. Each charge starts from its own lowest site, structure and spin, which a search of many sites, rebonded shapes and random moves had found in r²SCAN and HSE06, without strain and with an older build. HSE06 relaxed the atoms to 0.005 eV/Å without strain, and to 0.01 at each strain of the series. DD-r²SCAN and r²SCAN each moved the atoms again, without strain. Each method has its own lattice and elastic constants, and its cutoff's middle is 510 eV in HSE06, 570 eV in DD-r²SCAN and 570 eV in r²SCAN. DD-r²SCAN is a dielectric-dependent global hybrid on r²SCAN, whose 8.6% of exact exchange is the inverse of r²SCAN's optical permittivity. G₀W₀ gives only the slope of the host's gap, on r²SCAN's orbitals and lattice and among 6×6×6 k-points, and warned that its gap or screening isn't converged. Each relaxed cell was searched for lower electronic states. A strained one starts from the unstrained structure and magnetic order, so another form may come lower under strain. Dipoles come from the stress less the perfect supercell's, averaged over the defect's own symmetry.", "known_error": "Against measurements, and as a share of their mean size, HSE06 missed the volumes of 12 dopants in Si, Ge, GaAs and diamond by 20% on average, the pressure shifts of 16 levels in Si, Ge, GaAs and InP by 19%, and the traceless dipoles of 6 defects in Si and diamond by 26%, with every clear sign right. Most of those levels' shifts are largely the band's own. No other host was checked, and so no oxide or nitride.", "definitions": "Strain and stress are positive in tension. The conventional cell's a lies along x and its b in the plane of x and y, and tensors are listed as xx, yy, zz, yz, xz and xy. The elastic dipole is minus the formation energy's slope in the strain, with the atoms' chemical potentials fixed. The relaxation volume is that energy's slope in the pressure, where 1 Å³ is 6.24 meV/GPa. It's the crystal's change of volume at a fixed number of sites. An atom's listed neighbours are only its nearest, and may leave out bonds that are over about a tenth longer. Under biaxial strain the crystal is a film on the named plane with a free face, and under uniaxial stress a bar along the named direction with free sides, both by linear elasticity. Slopes are for the printed orientation under each equivalent plane or direction. The series takes at each sign the one that lowers the energy most, as if the defect could turn.", "notes": [], "host_crystal": {"space_group": "F-43m", "a_b_c_Å": {"HSE06": [5.683, 5.683, 5.683], "DD-r²SCAN": [5.658, 5.658, 5.658], "r²SCAN": [5.668, 5.668, 5.668]}, "volume_per_atom_Å3": {"HSE06": 22.95, "DD-r²SCAN": 22.64, "r²SCAN": 22.76}, "bulk_modulus_GPa": {"HSE06": 72, "DD-r²SCAN": 75, "r²SCAN": 72}, "elastic_constants_in_HSE06_GPa": {"C11": 117, "C12": 50, "C44": 60}, "band_gap_eV": {"HSE06": 1.29, "DD-r²SCAN": 1.4, "r²SCAN": 0.96}, "gap_under_pressure_meV_per_GPa": {"HSE06": 118.0, "DD-r²SCAN": 113.3, "r²SCAN": 110.7, "G₀W₀": 123.9}}, "states": [{"charge": 0, "net_spin_μB": 0, "structure_in_HSE06": {"point_group_within_0.04_Å": "3m", "in_words": "One Zn has 3 As at 2.39 Å, and lies 0.42 Å from a site of Ga, which in the perfect crystal has 4 neighbours at a mean 2.46 Å. One O has 3 Ga at 2.01 Å, and lies 0.53 Å from a site of As, which in the perfect crystal has 4 neighbours at a mean 2.46 Å. The host's other largest moves are Ga by 0.33 Å, Ga by 0.33 Å and Ga by 0.33 Å.", "nearest_atoms_Å": ["O 0.99 0.99 -0.99", "Zn -0.99 -0.99 0.99", "Ga -0.46 1.98 -1.98", "Ga 1.98 1.98 0.46", "Ga 1.98 -0.46 -1.98", "As -2.19 -2.19 -0.70", "As 0.70 -2.19 2.19", "As -2.19 0.70 2.19"]}, "Bader_charges_and_volumes_in_HSE06": "Zn +0.61 e and 18.6 Å³; O -1.31 e and 17.6 Å³; the perfect host's As -0.81 e and 29.4 Å³; the perfect host's Ga +0.81 e and 16.5 Å³", "elastic_dipole_eV": {"HSE06": [-7.4, -7.4, -7.4, -3.0, -3.0, 3.0], "DD-r²SCAN": [-7.9, -7.9, -7.9, -2.9, -2.9, 2.9], "r²SCAN": [-7.7, -7.7, -7.7, -2.8, -2.8, 2.8]}, "relaxation_volume_Å3": {"HSE06": -16.5, "DD-r²SCAN": -16.8, "r²SCAN": -17.0}, "slopes_of_the_formation_energy": {"meV_per_%_of_biaxial_strain": {"(0 0 1), (0 1 0), (1 0 0)": {"HSE06": 85, "DD-r²SCAN": 90, "r²SCAN": 88}}, "meV_per_%_of_strain_under_uniaxial_stress": {"[1 1 0], [1 0 -1], [0 1 -1]": {"HSE06": 11, "DD-r²SCAN": 15, "r²SCAN": 15}, "[1 -1 0], [0 1 1], [1 0 1]": {"HSE06": 72, "DD-r²SCAN": 73, "r²SCAN": 71}}}}], "agreement_of_the_methods": "Each of the defect's volumes and slopes has 3 methods. Of the 4 that aren't close to zero, they agree on every sign, and their range is a median 4% of the largest size.", "series_in_HSE06": {"hydrostatic_pressure": {"volume_change_%": [-1.5, 0.0, 1.5], "pressure_GPa": [1.12, 0.0, -1.04], "band_gap_eV": [1.413, 1.285, 1.158], "charge_0": {"change_in_formation_energy_meV": [-116, 0, 107], "mean_distance_from_Zn_to_its_3_nearest_As_Å": [2.384, 2.394, 2.403], "mean_distance_from_O_to_its_3_nearest_Ga_Å": [2.003, 2.01, 2.018]}}, "biaxial_strain_on_(0 0 1)_unless_another_is_named": {"strain_%": [-2.0, -1.0, 0.0, 1.0, 2.0], "stress_GPa": [-2.67, -1.29, 0.0, 1.2, 2.32], "volume_change_per_unit_strain": 1.15, "band_gap_eV": [1.393, 1.343, 1.285, 1.115, 0.947], "charge_0": {"change_in_formation_energy_meV": [-200, -92, 0, 78, 144], "mean_distance_from_Zn_to_its_3_nearest_As_Å": [2.38, 2.387, 2.394, 2.401, 2.409], "mean_distance_from_O_to_its_3_nearest_Ga_Å": [2.0, 2.005, 2.01, 2.016, 2.022]}}, "uniaxial_stress_along_[1 1 0]_unless_another_is_named": {"strain_%": [-1.0, 0.0, 1.0], "stress_GPa": [-1.25, 0.0, 1.19], "volume_change_per_unit_strain": 0.56, "band_gap_eV": [1.271, 1.285, 1.201], "charge_0": {"direction": ["[1 -1 0]", null, "[1 1 0]"], "change_in_formation_energy_meV": [-74, 0, 7], "mean_distance_from_Zn_to_its_3_nearest_As_Å": [2.388, 2.394, 2.394], "mean_distance_from_O_to_its_3_nearest_Ga_Å": [2.005, 2.01, 2.009]}}}, "run_times": ["HSE06 relaxation and search for lower states of the perfect supercell, in the DFT code (256 atoms): 126 s on one H200.", "HSE06 relaxation and search for lower states, in the DFT code (256 atoms): 147 s on one H100.", "HSE06 relaxations and searches for lower states under strain of the perfect supercell, in the DFT code (256 atoms): 252 s on one H100.", "HSE06 relaxations and searches for lower states under strain of the perfect supercell, in the DFT code, 3 runs (256 atoms): 242 to 459 s each on one H200.", "HSE06 relaxations and searches for lower states under strain, in the DFT code (256 atoms): 1,029 s on one H100.", "DD-r²SCAN relaxation and search for lower states of the perfect supercell, in the DFT code (256 atoms): 180 s on one H100.", "DD-r²SCAN relaxation and search for lower states, in the DFT code (256 atoms): 166 s on one H100.", "r²SCAN relaxation and search for lower states of the perfect supercell, in the DFT code (256 atoms): 332 s on 32 vCPUs (AMD EPYC).", "r²SCAN relaxation and search for lower states, in the DFT code (256 atoms): 776 s on 32 vCPUs (AMD EPYC 9755)."]}